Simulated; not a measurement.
{"formula": "Sn5(PO4)6", "space_group": "R-3", "property": "infrared spectrum", "method": {"name": "r²SCAN, from the harmonic vibrations at Γ and the Born charges", "program": "dft", "known_error": "In our tests of r²SCAN on 200 measured infrared and Raman lines of 41 crystals, half of the frequencies were within 1.6% and nine in ten within 7%, soft ones worst, but no intensity was compared with a measurement."}, "notes": ["By symmetry, the optical modes are 17Ag + 17Eg, seen in Raman spectra alone; and 17Au + 17Eu, seen in infrared spectra alone.", "Only a few kinds of bond are examined in naming a mode's motion, so it may also stretch others.", "The lines are at their harmonic, transverse frequencies, and a negative one is imaginary. Stability away from Γ wasn't calculated. Intensities are areas, averaged over directions and for a mole of the formula as it's written. A relative one has the largest as 100, and is null where symmetry forbids the line. Brackets give the direction of the field that is absorbed. Only the main shares of the kinetic energy are given.", "The values leave out spin–orbit coupling.", "The remaining notes are on the crystal's structure and ground state.", "The gap in r²SCAN is typically 20 to 30% too narrow, by our tests."], "caution": "Some of these results are doubtful; see the notes after them.", "structure": {"cell": {"a": 8.372, "c": 23.196}, "sites": [["Sn", "3a", 0, 0, 0], ["Sn", "6c", 0, 0, 0.1482], ["Sn", "6c", 0, 0, 0.3499], ["P", "18f", 0.0015, 0.2896, 0.7487], ["O", "18f", 0.0082, 0.8012, 0.1935], ["O", "18f", 0.0318, 0.1978, 0.0884], ["O", "18f", 0.0825, 0.225, 0.3999], ["O", "18f", 0.0874, 0.2294, 0.7008]], "relaxed_in": "r²SCAN", "starting_structure": "a guess, made by putting other elements into another crystal's structure, and relaxing or resizing it with learned potentials"}, "values": {"infrared_active_lines": 34, "strongest_line_cm-1": null, "as_calculated_for_the_unstable_structure": {"strongest_line_cm-1": 1084, "its_intensity_km_per_mol": 5754, "total_intensity_km_per_mol": 29452, "highest_polar_longitudinal_frequency_cm-1": 1250, "lines": [{"frequency_cm-1": -38, "symmetry": "Au (∥ c)", "relative_intensity": 8, "raman_active": false, "kinetic_energy": "Sn 83%"}, {"frequency_cm-1": 48, "symmetry": "Eu (⊥ c)", "relative_intensity": 2, "raman_active": false, "kinetic_energy": "Sn 90%"}, {"frequency_cm-1": 79, "symmetry": "Eg", "relative_intensity": null, "raman_active": true, "kinetic_energy": "O 81%", "motion": "turns PO₄ groups"}, {"frequency_cm-1": 108, "symmetry": "Eu (⊥ c)", "relative_intensity": 0, "raman_active": false, "kinetic_energy": "O 72%, Sn 21%"}, {"frequency_cm-1": 110, "symmetry": "Ag", "relative_intensity": null, "raman_active": true, "kinetic_energy": "Sn 53%, O 44%"}, {"frequency_cm-1": 118, "symmetry": "Au (∥ c)", "relative_intensity": 0, "raman_active": false, "kinetic_energy": "O 82%", "motion": "turns PO₄ groups"}, {"frequency_cm-1": 123, "symmetry": "Eg", "relative_intensity": null, "raman_active": true, "kinetic_energy": "O 48%, Sn 37%, P 15%"}, {"frequency_cm-1": 136, "symmetry": "Eg", "relative_intensity": null, "raman_active": true, "kinetic_energy": "O 56%, Sn 32%"}, {"frequency_cm-1": 148, "symmetry": "Eu (⊥ c)", "relative_intensity": 2, "raman_active": false, "kinetic_energy": "O 49%, Sn 37%"}, {"frequency_cm-1": 158, "symmetry": "Ag", "relative_intensity": null, "raman_active": true, "kinetic_energy": "O 53%, Sn 32%, P 15%"}, {"frequency_cm-1": 165, "symmetry": "Au (∥ c)", "relative_intensity": 2, "raman_active": false, "kinetic_energy": "O 59%, P 23%, Sn 18%", "motion": "shifts PO₄ groups"}, {"frequency_cm-1": 165, "symmetry": "Eg", "relative_intensity": null, "raman_active": true, "kinetic_energy": "Sn 48%, O 42%"}, {"frequency_cm-1": 177, "symmetry": "Ag", "relative_intensity": null, "raman_active": true, "kinetic_energy": "O 43%, Sn 37%, P 20%"}, {"frequency_cm-1": 182, "symmetry": "Eu (⊥ c)", "relative_intensity": 9, "raman_active": false, "kinetic_energy": "O 82%", "motion": "turns PO₄ groups"}, {"frequency_cm-1": 194, "symmetry": "Ag", "relative_intensity": null, "raman_active": true, "kinetic_energy": "O 77%, Sn 16%"}, {"frequency_cm-1": 207, "symmetry": "Au (∥ c)", "relative_intensity": 3, "raman_active": false, "kinetic_energy": "O 78%, Sn 20%", "motion": "turns PO₄ groups"}, {"frequency_cm-1": 214, "symmetry": "Eg", "relative_intensity": null, "raman_active": true, "kinetic_energy": "O 82%, P 16%", "motion": "shifts PO₄ groups"}, {"frequency_cm-1": 217, "symmetry": "Au (∥ c)", "relative_intensity": 4, "raman_active": false, "kinetic_energy": "O 81%, Sn 17%", "motion": "turns PO₄ groups"}, {"frequency_cm-1": 221, "symmetry": "Eu (⊥ c)", "relative_intensity": 16, "raman_active": false, "kinetic_energy": "O 62%, Sn 31%"}, {"frequency_cm-1": 229, "symmetry": "Ag", "relative_intensity": null, "raman_active": true, "kinetic_energy": "O 89%", "motion": "turns PO₄ groups"}, {"frequency_cm-1": 244, "symmetry": "Ag", "relative_intensity": null, "raman_active": true, "kinetic_energy": "O 70%, Sn 20%"}, {"frequency_cm-1": 253, "symmetry": "Eu (⊥ c)", "relative_intensity": 1, "raman_active": false, "kinetic_energy": "O 82%", "motion": "turns PO₄ groups"}, {"frequency_cm-1": 268, "symmetry": "Au (∥ c)", "relative_intensity": 2, "raman_active": false, "kinetic_energy": "Sn 50%, O 49%"}, {"frequency_cm-1": 285, "symmetry": "Eg", "relative_intensity": null, "raman_active": true, "kinetic_energy": "O 79%, Sn 17%", "motion": "turns PO₄ groups"}, {"frequency_cm-1": 294, "symmetry": "Au (∥ c)", "relative_intensity": 1, "raman_active": false, "kinetic_energy": "O 77%, P 19%", "motion": "shifts PO₄ groups"}, {"frequency_cm-1": 297, "symmetry": "Eu (⊥ c)", "relative_intensity": 1, "raman_active": false, "kinetic_energy": "O 77%, P 16%"}, {"frequency_cm-1": 299, "symmetry": "Eg", "relative_intensity": null, "raman_active": true, "kinetic_energy": "O 69%, Sn 17%"}, {"frequency_cm-1": 320, "symmetry": "Ag", "relative_intensity": null, "raman_active": true, "kinetic_energy": "O 69%, Sn 22%"}, {"frequency_cm-1": 341, "symmetry": "Eu (⊥ c)", "relative_intensity": 24, "raman_active": false, "kinetic_energy": "O 64%, Sn 26%"}, {"frequency_cm-1": 353, "symmetry": "Au (∥ c)", "relative_intensity": 21, "raman_active": false, "kinetic_energy": "O 68%, Sn 24%"}, {"frequency_cm-1": 363, "symmetry": "Eg", "relative_intensity": null, "raman_active": true, "kinetic_energy": "O 73%, Sn 16%"}, {"frequency_cm-1": 375, "symmetry": "Ag", "relative_intensity": null, "raman_active": true, "kinetic_energy": "O 81%, P 18%", "motion": "shifts PO₄ groups"}, {"frequency_cm-1": 387, "symmetry": "Eu (⊥ c)", "relative_intensity": 2, "raman_active": false, "kinetic_energy": "O 96%", "motion": "bends PO₄ groups"}, {"frequency_cm-1": 408, "symmetry": "Eg", "relative_intensity": null, "raman_active": true, "kinetic_energy": "O 93%", "motion": "bends PO₄ groups"}, {"frequency_cm-1": 418, "symmetry": "Au (∥ c)", "relative_intensity": 0, "raman_active": false, "kinetic_energy": "O 90%", "motion": "bends PO₄ groups"}, {"frequency_cm-1": 425, "symmetry": "Ag", "relative_intensity": null, "raman_active": true, "kinetic_energy": "O 91%", "motion": "bends PO₄ groups"}, {"frequency_cm-1": 432, "symmetry": "Eu (⊥ c)", "relative_intensity": 5, "raman_active": false, "kinetic_energy": "O 96%", "motion": "bends PO₄ groups"}, {"frequency_cm-1": 446, "symmetry": "Ag", "relative_intensity": null, "raman_active": true, "kinetic_energy": "O 97%", "motion": "bends PO₄ groups"}, {"frequency_cm-1": 451, "symmetry": "Eg", "relative_intensity": null, "raman_active": true, "kinetic_energy": "O 95%", "motion": "bends PO₄ groups"}, {"frequency_cm-1": 453, "symmetry": "Au (∥ c)", "relative_intensity": 2, "raman_active": false, "kinetic_energy": "O 93%", "motion": "bends PO₄ groups"}, {"frequency_cm-1": 539, "symmetry": "Eg", "relative_intensity": null, "raman_active": true, "kinetic_energy": "O 65%, P 33%", "motion": "bends PO₄ groups"}, {"frequency_cm-1": 540, "symmetry": "Eu (⊥ c)", "relative_intensity": 9, "raman_active": false, "kinetic_energy": "O 65%, P 33%", "motion": "bends PO₄ groups"}, {"frequency_cm-1": 560, "symmetry": "Ag", "relative_intensity": null, "raman_active": true, "kinetic_energy": "O 66%, P 33%", "motion": "bends PO₄ groups"}, {"frequency_cm-1": 560, "symmetry": "Au (∥ c)", "relative_intensity": 0, "raman_active": false, "kinetic_energy": "O 64%, P 33%", "motion": "bends PO₄ groups"}, {"frequency_cm-1": 571, "symmetry": "Au (∥ c)", "relative_intensity": 2, "raman_active": false, "kinetic_energy": "O 58%, P 40%", "motion": "bends PO₄ groups"}, {"frequency_cm-1": 576, "symmetry": "Eu (⊥ c)", "relative_intensity": 4, "raman_active": false, "kinetic_energy": "O 61%, P 36%", "motion": "bends PO₄ groups"}, {"frequency_cm-1": 586, "symmetry": "Ag", "relative_intensity": null, "raman_active": true, "kinetic_energy": "O 61%, P 33%", "motion": "bends PO₄ groups"}, {"frequency_cm-1": 593, "symmetry": "Eg", "relative_intensity": null, "raman_active": true, "kinetic_energy": "O 66%, P 29%", "motion": "bends PO₄ groups"}, {"frequency_cm-1": 612, "symmetry": "Au (∥ c)", "relative_intensity": 10, "raman_active": false, "kinetic_energy": "O 62%, P 38%", "motion": "bends PO₄ groups"}, {"frequency_cm-1": 629, "symmetry": "Eg", "relative_intensity": null, "raman_active": true, "kinetic_energy": "O 65%, P 32%", "motion": "bends PO₄ groups"}, {"frequency_cm-1": 637, "symmetry": "Eu (⊥ c)", "relative_intensity": 10, "raman_active": false, "kinetic_energy": "O 64%, P 31%", "motion": "bends PO₄ groups"}, {"frequency_cm-1": 660, "symmetry": "Ag", "relative_intensity": null, "raman_active": true, "kinetic_energy": "O 68%, P 26%", "motion": "bends PO₄ groups"}, {"frequency_cm-1": 955, "symmetry": "Eu (⊥ c)", "relative_intensity": 94, "raman_active": false, "kinetic_energy": "O 65%, P 35%", "motion": "stretches P–O antisymmetrically"}, {"frequency_cm-1": 960, "symmetry": "Eg", "relative_intensity": null, "raman_active": true, "kinetic_energy": "O 65%, P 35%", "motion": "stretches P–O antisymmetrically"}, {"frequency_cm-1": 1019, "symmetry": "Eu (⊥ c)", "relative_intensity": 6, "raman_active": false, "kinetic_energy": "O 83%, P 17%", "motion": "stretches P–O"}, {"frequency_cm-1": 1021, "symmetry": "Eg", "relative_intensity": null, "raman_active": true, "kinetic_energy": "O 80%, P 20%", "motion": "stretches P–O"}, {"frequency_cm-1": 1024, "symmetry": "Au (∥ c)", "relative_intensity": 21, "raman_active": false, "kinetic_energy": "O 77%, P 23%", "motion": "stretches P–O"}, {"frequency_cm-1": 1029, "symmetry": "Ag", "relative_intensity": null, "raman_active": true, "kinetic_energy": "O 82%, P 18%", "motion": "stretches P–O"}, {"frequency_cm-1": 1042, "symmetry": "Au (∥ c)", "relative_intensity": 40, "raman_active": false, "kinetic_energy": "O 82%, P 18%", "motion": "stretches P–O"}, {"frequency_cm-1": 1044, "symmetry": "Ag", "relative_intensity": null, "raman_active": true, "kinetic_energy": "O 68%, P 32%", "motion": "stretches P–O antisymmetrically"}, {"frequency_cm-1": 1081, "symmetry": "Eg", "relative_intensity": null, "raman_active": true, "kinetic_energy": "O 80%, P 19%", "motion": "stretches P–O"}, {"frequency_cm-1": 1084, "symmetry": "Eu (⊥ c)", "relative_intensity": 100, "raman_active": false, "kinetic_energy": "O 69%, P 31%", "motion": "stretches P–O antisymmetrically"}, {"frequency_cm-1": 1098, "symmetry": "Eg", "relative_intensity": null, "raman_active": true, "kinetic_energy": "O 61%, P 39%", "motion": "stretches P–O antisymmetrically"}, {"frequency_cm-1": 1100, "symmetry": "Eu (⊥ c)", "relative_intensity": 55, "raman_active": false, "kinetic_energy": "O 71%, P 29%", "motion": "stretches P–O antisymmetrically"}, {"frequency_cm-1": 1114, "symmetry": "Ag", "relative_intensity": null, "raman_active": true, "kinetic_energy": "O 76%, P 24%", "motion": "stretches P–O antisymmetrically"}, {"frequency_cm-1": 1178, "symmetry": "Au (∥ c)", "relative_intensity": 53, "raman_active": false, "kinetic_energy": "O 70%, P 30%", "motion": "stretches P–O antisymmetrically"}, {"frequency_cm-1": 1207, "symmetry": "Au (∥ c)", "relative_intensity": 2, "raman_active": false, "kinetic_energy": "O 66%, P 34%", "motion": "stretches P–O antisymmetrically"}, {"frequency_cm-1": 1214, "symmetry": "Ag", "relative_intensity": null, "raman_active": true, "kinetic_energy": "O 64%, P 36%", "motion": "stretches P–O antisymmetrically"}]}}, "ground_state": {"method": "r²SCAN", "program": "dft", "energy_above_hull_meV_per_atom": 0, "magnetic_order": "none"}, "notes_on_the_results": {"notes": ["The second strongest line, at 955 cm⁻¹, is 94% as strong as the strongest, so a small error could make them change places. No line or strength counts as a value, since the structure is unstable.", "The Born charges, as means over directions and each element's atoms, are 4.22 for Sn, 3.83 for P and −1.84 for O. A line's dipole needn't follow from the mean Born charges, since their principal values run from 2.76 to 5.32 for Sn and from −3.40 to −0.94 for O.", "An imaginary frequency means that in r²SCAN the crystal would distort along that vibration. Moving the atoms along the vibration at 38i cm⁻¹ would lower the space group to R3."]}, "run_times": {"this_property": ["r²SCAN DFPT Γ-point phonons, permittivity and Born charges with their ground state (35 atoms, 25 k-points, further k-points of its own for the field's response): 94 s on 16 vCPUs (Intel Xeon)."]}}